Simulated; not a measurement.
{"material": "P-4m2 InGaAs₂(100) [zincblende (110)] on R3m GeTe(11-20)", "family": "junctions of semiconductors and insulators", "design": {"substrate": "GeTe", "film": "InGaAs2", "fit": 1}, "method": "One abrupt interface between two stoichiometric slabs in vacuum, at 0 K, with the film strained to the substrate. Indices are on the axes of each space group's standard setting. Each crystal was relaxed beforehand in r²SCAN+rVV10 in VASP. The learned potential PET-MAD ranked its faces and endings, and with D3 chose the arrangement, and but for magnetic metals and some other magnets set the film's thinning and inner displacements and each slab's far face, which DFT holds as they are. r²SCAN+rVV10 in our DFT code (PAW, 480 eV, dipole correction) relaxed up to 6 Å on each side of the interface, and the same atoms of each slab alone, for up to three pairs of endings. The values are those of the pair with the highest work of separation less the cost of its two cuts, which is the potential's less what the bare slabs gain in DFT. Band edges are those of the unstrained bulk crystals in HSE06, plus any spin–orbit shift, lined up by the atoms' potentials in each slab's middle, and followed to the interface along any field there. The spin–orbit shifts of GeTe are HSE06's own, on that build. They're how far the whole zone's edges move, against the mean potential, when the coupling is turned on. The spin–orbit shifts of InGaAs₂ are from r²SCAN in VASP.", "check_against_measurements": {"summary": "The valence offsets were compared with published measurements on 103 pairs, whatever face was measured, and the conduction offsets on 40, many of them derived from measured gaps. They were 0.91 and 0.93 eV off (root mean square). Half of the valence offsets were within 0.38 eV, but 19 missed by over 1 eV, and the worst by 3.9 eV. Sorted afterwards, those with a face that is said to be made neutral by a partly filled plane, or with a warning of a field, did no better than predicting no change, and those with a gap of over 6 eV were about 1.2 eV off. The work and the dipole are unchecked. About a fifth of the library was added after this comparison: most of its magnets, ordered alloys and semimetals, every crystal of over 24 atoms, and those with Pr, Nd or a noble gas.", "properties": {"valence offset": {"bar": "missed, with a mean error in a change of 0.92 eV, against a bar of 0.35 and 1.76 for predicting no change", "least_change_taken_as_resolved": "0.95 eV"}, "conduction offset": {"bar": "missed, with a mean error in a change of 0.70 eV, against a bar of 0.35 and 1.42 for predicting no change", "least_change_taken_as_resolved": "0.95 eV"}}}, "known_limit": "Our DFT code often warns that a k-mesh, which is shifted off Γ, lacks the crystal's symmetry. For 107 bulk crystals with that warning, the HSE06 gaps were within 0.1 eV of VASP's. Its effect on the slabs is untested.", "warnings": ["Under this face, InGaAs₂'s ordered cell has planes with unlike shares of In and Ga, where a random alloy's are alike. So its bare levels and the values belong to this ordering and ending, and needn't be the alloy's.", "InGaAs₂ is a small ordered cell, which stands for a crystal whose mixed atoms are usually disordered. Its gap and band edges may differ from a random one's by a few tenths of an eV.", "Nothing tests how far the two crystals would react in time, or whether this interface could be grown. Other faces, endings or oxygen contents can give very different values."], "caution": "Some of these results are doubtful; see the notes after them.", "substrate": {"formula": "GeTe", "space_group": "R3m", "lattice_lengths_A": [4.177, 4.177, 10.751], "face": "(11-20)", "cells_in_the_ending": 1, "outer_planes_before_relaxing": "GeTe, GeTe at 2.1 Å", "on_the_relaxed_bare_face": "each element's outermost atom lies at a depth of 0.0 Å for Te and 0.2 Å for Ge", "hse06_gap_eV": 0.6, "r2scan_rvv10_gap_without_spin_orbit_coupling_eV": 0.55, "spin_orbit_coupling_included": true, "bare_ionisation_energy_eV": 4.65, "bare_electron_affinity_eV": 4.05}, "film": {"formula": "InGaAs2", "space_group": "P-4m2", "lattice_lengths_A": [4.129, 4.129, 5.929], "face": "(100)", "cells_in_the_ending": 1, "outer_planes_before_relaxing": "GaAs, InAs at 2.1 Å", "on_the_relaxed_bare_face": "each element's outermost atom lies at a depth of 0.0 Å for As, 0.8 Å for Ga and 2.2 Å for In", "note": "The lattice lengths are the unstrained crystal's, and the bare levels the strained film's.", "hse06_gap_eV": 0.56, "r2scan_rvv10_gap_without_spin_orbit_coupling_eV": 0.33, "spin_orbit_coupling_included": true, "bare_ionisation_energy_eV": 5.25, "bare_electron_affinity_eV": 4.69}, "fit": "3 cells of InGaAs₂(100) on 3 of GeTe(11-20), with [011] along [1-102], in 77.8 Å² and 138 atoms; the film is strained by +4.9% and +1.0% in the plane and −1.8% along its normal", "values": {"valence_offset_eV": -0.68, "conduction_offset_eV": -0.73, "work_of_separation_J_per_m2": 0.62, "shortest_distance_across_A": 2.47, "interface_dipole_eV": -0.09, "alignment": "a broken gap (type III), with the lower conduction edge in InGaAs₂ and the higher valence edge in GeTe"}, "standard_errors": {"work_of_separation_J_per_m2": 0.02, "valence_offset_eV": 0.2, "conduction_offset_eV": 0.2, "interface_dipole_eV": 0.22, "shortest_distance_across_A": 0.08}, "definitions": {"valence_offset_eV": "The film's valence edge less the substrate's.", "conduction_offset_eV": "The film's conduction edge less the substrate's.", "work_of_separation_J_per_m2": "The energy to part the interface into two relaxed slabs, with the film still strained.", "shortest_distance_across_A": "The shortest distance between an atom of the substrate and one of the film.", "interface_dipole_eV": "How far joining raises the film's levels against the substrate's, from where a common vacuum level puts them.", "standard_errors": "Rough allowances for tied endings, a field in a slab, charge in r²SCAN's bands or a semimetal's gap on the k-mesh. They aren't statistical, and leave out the method's own error."}, "search": ["the learned potential PET-MAD, with D3's dispersion, relaxed 32 placings of 2 pairs of endings, and has a work of separation of 0.63 J/m² for this one", "GeTe ends, before relaxing and in one cell of its face, in GeTe, GeTe at 2.1 Å", "InGaAs₂ ends, before relaxing and in one cell of its face, in GaAs, InAs at 2.1 Å", "InGaAs₂'s indices are on its ordered cell's axes, and its (100) is the (110) face of its parent zincblende"], "other_endings": ["in the same DFT with InGaAs₂ ending in InAs, GaAs at 2.1 Å, which ranks 0.04 J/m² behind: valence offset −0.64 eV, conduction offset −0.69 eV, dipole −0.25 eV and work of separation 0.58 J/m², with a bare ionisation energy of 5.04 eV for InGaAs₂ and As–Ge nearest across (its joined cell's furthest atom, of Ge, moved 1.04 Å; less sure, for charge in r²SCAN's own bands)", "another pair of endings ties with the first, in this ranking or in the potential's alone, so its values could have come first"], "bonding": "shortest distance across 2.47 Å (Ga–Ge, the film's atom first); contacts within 1.17 times their covalent radii and 0.7 Å of both atoms' shortest: Ga–Ge 1.3 per nm² at 2.47 Å, As–Ge 2.6 per nm² at 2.58–2.59 Å, As–Te 1.3 per nm² at 2.63 Å, Ga–Te 2.6 per nm² at 2.70–2.73 Å", "structure": {"cell_A": [[4.6, 6.002, 0.0], [-8.358, 6.002, 0.0], [0.0, 0.0, 60.48]], "symbols": "Ge Te Ge Te Ge Te Ge Te Ge Te Ge Te Ge Te Ge Te Ge Te Ge Te Ge Te Ge Te Ge Te Ge Te Ge Te Ge Te Ge Te Ge Te Ge Te Ge Te Ge Te Ge Te Ge Te Ge Te Ge Te Ge Te Ge Te Ge Te Ge Te Ge Te Ge Te Ge Te Ge Te In As Ga As In As Ga As In As Ga As In As Ga As In As Ga As In As Ga As In As Ga As In As Ga As In As Ga As In As Ga As In As Ga As In As Ga As In As Ga As In As Ga As In As Ga As In As Ga As In As Ga As In As Ga As", "substrate_atoms": 66, "positions_from_the_learned_potential_A": [[-4.34, 6.07, 7.73], [0.07, 8.76, 7.46], [-1.96, 8.94, 9.34], [-6.56, 5.78, 9.53], [-4.13, 6.08, 11.8], [0.1, 8.8, 11.73], [-1.76, 8.99, 13.79], [-6.51, 5.79, 13.79], [-4.06, 5.99, 15.88], [0.11, 8.8, 15.88], [-1.76, 8.99, 17.97], [-6.51, 5.79, 17.97], [-4.06, 5.99, 20.05], [0.11, 8.8, 20.05], [-1.76, 8.99, 22.14], [-6.51, 5.79, 22.14], [-4.1, 5.92, 24.22], [0.14, 8.81, 24.22], [-1.9, 9.06, 26.27], [-6.42, 5.86, 26.46], [-3.99, 6.21, 28.19], [0.07, 8.61, 28.2], [4.3, 6.07, 7.73], [-4.25, 8.76, 7.46], [2.08, 2.94, 9.34], [2.08, 5.78, 9.53], [-0.09, 0.08, 11.8], [-4.22, 8.8, 11.73], [2.28, 2.99, 13.79], [2.13, 5.79, 13.79], [4.58, 5.99, 15.88], [-4.21, 8.8, 15.88], [2.28, 2.99, 17.97], [2.13, 5.79, 17.97], [4.58, 5.99, 20.05], [-4.21, 8.8, 20.05], [2.28, 2.99, 22.14], [2.13, 5.79, 22.14], [-0.01, 0.03, 24.26], [-4.22, 8.78, 24.27], [2.29, 3.0, 26.33], [2.1, 5.78, 26.4], [-7.69, 6.16, 28.96], [-3.96, 8.93, 28.28], [-0.02, 6.07, 7.73], [-0.21, 2.76, 7.46], [-2.24, 2.94, 9.34], [-2.24, 5.78, 9.53], [0.19, 6.08, 11.8], [-0.18, 2.79, 11.73], [-2.04, 2.99, 13.79], [-2.19, 5.79, 13.79], [0.26, 5.99, 15.88], [-0.17, 2.79, 15.88], [-2.04, 2.99, 17.97], [-2.19, 5.79, 17.97], [0.26, 5.99, 20.05], [-0.17, 2.79, 20.05], [-2.04, 2.99, 22.14], [-2.19, 5.79, 22.14], [0.26, 5.98, 24.26], [-0.16, 2.8, 24.27], [-2.17, 2.86, 26.42], [-2.19, 5.75, 26.22], [0.13, 5.69, 28.4], [-0.57, 2.61, 28.76], [-1.83, 8.49, 52.38], [-2.53, 6.07, 53.02], [-3.72, 5.66, 50.89], [-4.43, 3.21, 50.86], [-1.43, 8.63, 48.79], [-2.38, 6.12, 48.82], [-3.73, 5.66, 46.78], [-4.44, 3.22, 46.78], [-1.42, 8.63, 44.76], [-2.36, 6.12, 44.76], [-3.73, 5.66, 42.73], [-4.44, 3.22, 42.73], [-1.42, 8.63, 40.71], [-2.36, 6.12, 40.7], [-3.73, 5.66, 38.68], [-4.44, 3.22, 38.68], [-1.42, 8.63, 36.65], [-2.36, 6.12, 36.65], [-3.72, 5.64, 34.64], [-4.45, 3.21, 34.57], [-1.5, 8.58, 32.59], [-2.34, 6.1, 32.58], [-3.79, 5.69, 30.64], [-4.26, 3.22, 30.74], [-7.68, 6.49, 52.38], [-3.78, 10.07, 53.02], [-4.98, 9.66, 50.89], [-5.68, 7.21, 50.86], [-7.29, 6.63, 48.79], [-3.64, 10.12, 48.82], [-4.98, 9.66, 46.78], [-5.69, 7.22, 46.78], [-7.28, 6.63, 44.76], [-3.61, 10.12, 44.76], [-4.98, 9.66, 42.73], [-5.69, 7.22, 42.73], [-7.28, 6.63, 40.71], [-3.61, 10.12, 40.7], [-4.98, 9.66, 38.68], [-5.69, 7.22, 38.68], [-7.28, 6.63, 36.65], [-3.61, 10.12, 36.65], [-5.0, 9.63, 34.65], [-5.67, 7.18, 34.63], [-7.35, 6.52, 32.71], [-3.69, 10.04, 32.57], [-5.18, 9.49, 30.65], [-5.94, 7.07, 30.6], [-0.57, 4.49, 52.38], [-1.28, 2.07, 53.02], [2.13, 7.66, 50.89], [1.43, 5.21, 50.86], [-0.18, 4.63, 48.79], [-1.13, 2.12, 48.82], [2.12, 7.66, 46.78], [1.42, 5.22, 46.78], [-0.17, 4.63, 44.76], [-1.1, 2.12, 44.76], [2.12, 7.66, 42.73], [1.42, 5.22, 42.73], [-0.17, 4.63, 40.71], [-1.1, 2.12, 40.7], [2.12, 7.66, 38.68], [1.42, 5.22, 38.68], [-0.17, 4.63, 36.65], [-1.1, 2.12, 36.65], [2.12, 7.67, 34.67], [1.44, 5.24, 34.61], [-0.05, 4.74, 32.5], [-0.96, 2.23, 32.8], [-2.22, 1.75, 30.81], [1.59, 5.42, 30.47]], "relaxed_positions_A": [[-4.34, 6.07, 7.73], [0.07, 8.76, 7.46], [-1.96, 8.94, 9.34], [-6.56, 5.78, 9.53], [-4.13, 6.08, 11.8], [0.1, 8.8, 11.73], [-1.76, 8.99, 13.79], [-6.51, 5.79, 13.79], [-4.06, 5.99, 15.88], [0.11, 8.8, 15.88], [-1.76, 8.99, 17.97], [-6.51, 5.79, 17.97], [-4.06, 5.99, 20.05], [0.11, 8.8, 20.05], [-1.76, 8.99, 22.14], [-6.51, 5.79, 22.14], [-4.05, 5.94, 24.23], [0.14, 8.81, 24.19], [-1.87, 9.13, 26.2], [-6.53, 5.9, 26.36], [-4.0, 6.12, 28.18], [0.08, 8.67, 28.25], [4.3, 6.07, 7.73], [-4.25, 8.76, 7.46], [2.08, 2.94, 9.34], [2.08, 5.78, 9.53], [-0.09, 0.08, 11.8], [-4.22, 8.8, 11.73], [2.28, 2.99, 13.79], [2.13, 5.79, 13.79], [4.58, 5.99, 15.88], [-4.21, 8.8, 15.88], [2.28, 2.99, 17.97], [2.13, 5.79, 17.97], [4.58, 5.99, 20.05], [-4.21, 8.8, 20.05], [2.28, 2.99, 22.14], [2.13, 5.79, 22.14], [-0.05, 0.04, 24.23], [-4.21, 8.8, 24.27], [2.35, 3.0, 26.36], [2.12, 5.78, 26.39], [-7.66, 6.17, 28.93], [-3.91, 8.9, 28.28], [-0.02, 6.07, 7.73], [-0.21, 2.76, 7.46], [-2.24, 2.94, 9.34], [-2.24, 5.78, 9.53], [0.19, 6.08, 11.8], [-0.18, 2.79, 11.73], [-2.04, 2.99, 13.79], [-2.19, 5.79, 13.79], [0.26, 5.99, 15.88], [-0.17, 2.79, 15.88], [-2.04, 2.99, 17.97], [-2.19, 5.79, 17.97], [0.26, 5.99, 20.05], [-0.17, 2.79, 20.05], [-2.04, 2.99, 22.14], [-2.19, 5.79, 22.14], [0.27, 5.97, 24.25], [-0.17, 2.8, 24.25], [-2.14, 2.88, 26.42], [-2.14, 5.74, 26.24], [0.14, 5.8, 28.37], [-0.56, 2.6, 28.79], [-1.73, 8.46, 52.39], [-2.44, 6.03, 53.03], [-3.63, 5.62, 50.9], [-4.33, 3.18, 50.87], [-1.34, 8.6, 48.8], [-2.29, 6.08, 48.82], [-3.64, 5.63, 46.79], [-4.34, 3.18, 46.79], [-1.33, 8.59, 44.77], [-2.26, 6.08, 44.76], [-3.64, 5.63, 42.74], [-4.34, 3.18, 42.74], [-1.33, 8.59, 40.71], [-2.26, 6.08, 40.71], [-3.64, 5.63, 38.69], [-4.34, 3.18, 38.69], [-1.33, 8.59, 36.66], [-2.26, 6.08, 36.66], [-3.63, 5.58, 34.65], [-4.36, 3.16, 34.59], [-1.4, 8.54, 32.57], [-2.22, 6.04, 32.65], [-3.5, 5.71, 30.57], [-4.13, 3.23, 30.78], [-7.59, 6.46, 52.39], [-3.69, 10.03, 53.03], [-4.88, 9.63, 50.9], [-5.59, 7.18, 50.87], [-7.19, 6.6, 48.8], [-3.54, 10.08, 48.82], [-4.89, 9.63, 46.79], [-5.6, 7.18, 46.79], [-7.18, 6.59, 44.77], [-3.52, 10.09, 44.76], [-4.89, 9.63, 42.74], [-5.6, 7.18, 42.74], [-7.18, 6.59, 40.71], [-3.52, 10.09, 40.71], [-4.89, 9.63, 38.69], [-5.6, 7.18, 38.69], [-7.18, 6.59, 36.66], [-3.52, 10.09, 36.66], [-4.9, 9.57, 34.64], [-5.59, 7.12, 34.63], [-7.25, 6.45, 32.67], [-3.62, 9.97, 32.55], [-5.15, 9.42, 30.62], [-5.84, 7.0, 30.57], [-0.48, 4.45, 52.39], [-1.18, 2.03, 53.03], [2.22, 7.62, 50.9], [1.52, 5.18, 50.87], [-0.09, 4.6, 48.8], [-1.04, 2.08, 48.82], [2.22, 7.63, 46.79], [1.51, 5.18, 46.79], [-0.08, 4.59, 44.77], [-1.01, 2.08, 44.76], [2.22, 7.63, 42.74], [1.51, 5.18, 42.74], [-0.08, 4.59, 40.71], [-1.01, 2.08, 40.71], [2.22, 7.63, 38.69], [1.51, 5.18, 38.69], [-0.08, 4.59, 36.66], [-1.01, 2.08, 36.66], [2.22, 7.63, 34.67], [1.54, 5.19, 34.62], [0.06, 4.69, 32.5], [-0.86, 2.17, 32.8], [-2.15, 1.7, 30.81], [1.65, 5.37, 30.43]], "largest_force_eV_per_A": 0.014}, "notes_on_the_results": {"warnings": ["In r²SCAN's narrower gaps the two crystals' bands overlap, so charge that passes between them may make the offsets too small.", "The comparison with measurements had no search of the whole zone, and took every spin–orbit shift from r²SCAN, so it doesn't test how the edges of GeTe are found here."]}, "run_times": ["structure search with the learned potential PET-MAD and D3 (138 atoms): 235 s on 16 vCPUs (AMD EPYC).", "r²SCAN+rVV10 potentials and edges of a bulk crystal in our DFT code, 2 runs (2 to 4 atoms): 6 to 11 s each on 16 vCPUs (AMD EPYC).", "HSE06 band edges of a bulk crystal in our DFT code, 2 runs (2 to 4 atoms): 7 to 11 s each on 16 vCPUs (AMD EPYC).", "r²SCAN+rVV10 relaxation of a slab in our DFT code, 5 runs (66 to 138 atoms): 54 to 576 s each on 16 vCPUs (AMD EPYC, Intel Xeon).", "r²SCAN+rVV10 single point of a slab in our DFT code, 5 runs (66 to 138 atoms): 63 to 721 s each on 16 vCPUs (Intel Xeon).", "HSE06 band edges of GeTe, at listed points and over the zone, in our DFT code (2 atoms): 11 s on 16 vCPUs (AMD EPYC).", "HSE06 band edges of GeTe over the zone, without and with spin–orbit coupling, each started from r²SCAN, in our DFT code (2 atoms): 110 s on 16 vCPUs (Intel Xeon).", "HSE06 band edges of InGaAs₂, at listed points and over the zone, in our DFT code (4 atoms): 11 s on 16 vCPUs (Intel Xeon)."]}